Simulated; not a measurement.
{"formula": "In2GeS4", "space_group": "Pnma", "property": "effective masses", "method": {"name": "r²SCAN without spin–orbit coupling or phonons, as the bare bands' conductivity masses, averaged over each edge's carriers at 300 K", "program": "The DFT code and BoltzTraP2 26.3.1", "known_error": "In our tests against HSE06 with spin–orbit coupling, r²SCAN's mean masses were 8% off for the electrons of 12 semiconductors and 13% off for the holes of nine, which were mostly too light."}, "notes": ["A carrier's mass is the harmonic mean over directions.", "The distance to the next band is the least at one k-point, among the states within 0.1 eV of the edge."], "values": {"electron_mass_mₑ": 0.3, "electron_masses_by_direction_mₑ": {"along b": 0.22, "along a": 0.3, "along c": 0.46}, "electron_density_of_states_mass_mₑ": 0.3, "effective_density_of_conduction_states_at_300_K_per_cm3": 4.1e+18, "conduction_bottom_at": "Γ", "distance_to_the_next_conduction_band_eV": 0.46, "hole_mass_mₑ": 0.9, "hole_masses_by_direction_mₑ": {"along b": 0.48, "along c": 1.2, "along a": 2.6}, "hole_density_of_states_mass_mₑ": 0.96, "effective_density_of_valence_states_at_300_K_per_cm3": 2.3e+19, "valence_top_at": "Γ", "distance_to_the_next_valence_band_eV": 0.03}, "structure": {"cell": {"a": 12.707, "b": 3.891, "c": 12.839}, "sites": [["In", "4c", 0.0711, 0.25, 0.0955], ["In", "4c", 0.1247, 0.25, 0.6371], ["Ge", "4c", 0.3189, 0.25, 0.8662], ["S", "4c", 0.0889, 0.25, 0.4478], ["S", "4c", 0.265, 0.25, 0.1877], ["S", "4c", 0.3803, 0.25, 0.4741], ["S", "4c", 0.4673, 0.25, 0.7421]], "relaxed_in": "r²SCAN", "starting_structure": "a guess, made by putting other elements into another crystal's structure, and relaxing or resizing it with learned potentials"}, "ground_state": {"method": "r²SCAN", "program": "dft", "energy_above_hull_meV_per_atom": 43, "magnetic_order": "none"}, "notes_on_the_results": {"notes": ["The remaining notes are on the crystal's structure and ground state.", "At its size, the gap in r²SCAN is typically 20 to 40% too narrow, by our tests, and can be under half the real one."]}, "run_times": {"this_property": ["r²SCAN single point with band energies, 6 runs (28 atoms, 40 k-points): from 15 s (bands at 28 k-points) to 54 s (bands at 320 k-points) on 16 vCPUs (AMD EPYC), summing to 3.4 min.", "BoltzTraP2, band interpolation and Boltzmann transport (28 atoms, 4 bands, 288 irreducible k-points): 7 s on 4 vCPUs (AMD EPYC).", "Together these used 55 vCPU-minutes."]}}